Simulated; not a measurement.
{"series": "Adsorption of compounds of Ru on a free monolayer of MoS₂, beyond DFT", "what_changes": "the ligands", "about": "These values are gathered from the members' own records, and the series may have further members that aren't given here. A pair of members is compared in the methods that have both. The methods disagree on it if two put it in opposite orders, each by more than any stated margin, and it's otherwise too close to tell if one is within that margin. Signs are counted likewise. A percentage is null where the mean size is within the margin. Agreement between methods doesn't show that they're right.", "quantities": [{"quantity": "adsorption energy, in eV", "methods_and_checks": ["Plane-wave PAW DFT, with one adsorbate in a periodic slab's cell. A learned potential proposed the poses, r²SCAN+rVV10 relaxed the best, and the other functionals took its lowest structure, which they relaxed again on metals and left as it was elsewhere, so another form may be lower in them. Each value is for the lowest structure found in which the adsorbate stays whole, counted from the clean slab and the free adsorbate, and is negative for binding. A member that reacted in every start, or in effect in its lowest structure, is missing. Reactions weren't searched for and no barrier was calculated, so a member with no remark on a lower product may be only metastable too. Members can also differ in their cell, as each one's coverage shows, and unlike surfaces in their slab's thickness and in how fully they're ended. The methods beyond DFT are single points on r²SCAN+rVV10's structures. The RPA takes the whole slab and PBEsol's orbitals, and rSE adds renormalised single excitations. A CCSD(T)-corrected value is RPA+rSE's on the slab, or failing that r²SCAN+rVV10's, plus CCSD(T)'s difference from it on a capped cluster."], "members": [{"member": "RuO4", "note": "0.7 per nm²; no bond to the surface; in r²SCAN+rVV10 its class is unchecked against measurements; in RPA+rSE its class is unchecked against measurements", "RPA+rSE": -0.34, "RPA": -0.29, "r²SCAN+rVV10": -0.39, "rev-vdW-DF2": -0.33, "RPBE-D3": -0.44, "HSE06-D3": -0.54, "ωB97M-V": -0.39}, {"member": "RuCp2", "note": "0.7 per nm²; no bond to the surface; in r²SCAN+rVV10 its class is unchecked against measurements; in RPA+rSE its class is unchecked against measurements", "RPA+rSE": -0.47, "RPA": -0.41, "r²SCAN+rVV10": -0.47, "rev-vdW-DF2": -0.44, "RPBE-D3": -0.46, "HSE06-D3": -0.63, "ωB97M-V": -0.57}], "agreement": {"margin": 0.05, "all methods": {"on_each_member's_sign": {"agree": 2, "disagree": 0}, "on_each_pair's_order": {"agree": 0, "disagree": 0, "too_close_to_tell": 1}}, "RPA against RPA+rSE": {"on_each_member's_sign": {"agree": 2, "disagree": 0}, "on_each_pair's_order": {"agree": 1, "disagree": 0}, "mean_difference": 0.055, "mean_absolute_difference_as_percent_of_the_mean_size": 13.6, "mean_absolute_difference_in_changes_between_members_as_percent_of_their_mean_size": 7.7}, "r²SCAN+rVV10 against RPA+rSE": {"on_each_member's_sign": {"agree": 2, "disagree": 0}, "on_each_pair's_order": {"agree": 1, "disagree": 0}, "mean_difference": -0.025, "mean_absolute_difference_as_percent_of_the_mean_size": 6.2, "mean_absolute_difference_in_changes_between_members_as_percent_of_their_mean_size": 38.5}, "rev-vdW-DF2 against RPA+rSE": {"on_each_member's_sign": {"agree": 2, "disagree": 0}, "on_each_pair's_order": {"agree": 1, "disagree": 0}, "mean_difference": 0.02, "mean_absolute_difference_as_percent_of_the_mean_size": 4.9, "mean_absolute_difference_in_changes_between_members_as_percent_of_their_mean_size": 15.4}, "RPBE-D3 against RPA+rSE": {"on_each_member's_sign": {"agree": 2, "disagree": 0}, "on_each_pair's_order": {"agree": 0, "disagree": 0, "too_close_to_tell": 1}, "mean_difference": -0.045, "mean_absolute_difference_as_percent_of_the_mean_size": 13.6, "mean_absolute_difference_in_changes_between_members_as_percent_of_their_mean_size": 84.6}, "HSE06-D3 against RPA+rSE": {"on_each_member's_sign": {"agree": 2, "disagree": 0}, "on_each_pair's_order": {"agree": 1, "disagree": 0}, "mean_difference": -0.18, "mean_absolute_difference_as_percent_of_the_mean_size": 44.4, "mean_absolute_difference_in_changes_between_members_as_percent_of_their_mean_size": 30.8}, "ωB97M-V against RPA+rSE": {"on_each_member's_sign": {"agree": 2, "disagree": 0}, "on_each_pair's_order": {"agree": 1, "disagree": 0}, "mean_difference": -0.075, "mean_absolute_difference_as_percent_of_the_mean_size": 18.5, "mean_absolute_difference_in_changes_between_members_as_percent_of_their_mean_size": 38.5}}}]}